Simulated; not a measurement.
{"reaction": "MoOCl4 + Si(OCH3)(OSiH3)3 → MoO(OSi(OSiH3)3)Cl3 + CH3Cl", "site": "Si(OCH3)(OSiH3)3 stands for a methoxy group. The surface is silica.", "what": "Exchange. It breaks Mo–Cl and C–O, and makes Mo–O and C–Cl.", "about": "In area-selective deposition, unwanted growth often starts at a few sites or flaws of the surface that should stay bare. This is one first reaction at such a site, of a precursor, a fragment of one, an inhibitor, a co-reactant or a by-product. The second reactant is a small molecule that stands for one site of a surface, and its other groups only cap the bonds that would go on into the solid. It's free in the gas, so it lacks the solid's stiffness, crowding and neighbouring sites, and a cap that bends round and binds can set a value or a trend. Each molecule is taken as a monomer, though some dimerise, as many of Al's do. The entropies and rates are those of two free molecules, so they don't give a chance of sticking to a surface. The reaction was listed by rule, so the same pair may react faster in another way, and its molecules may never have been made. A complex may be held by a cap, and needn't be the lowest. Formulas show which atoms were joined at the start, and no multiple bonds.", "method": {"program": "PySCF 2.15.1, in Gaussian basis sets with density fitting. Elements beyond Kr have scalar-relativistic core potentials, and lighter ones no relativity.", "search": "The learned potential OrbMol-v2 searched each molecule's shapes, conformers and spins. It sought the path from random guesses with the bonds half made, and by drawing the free molecules together, and followed each saddle down on both sides. Isomers of one complex are taken to interconvert freely.", "structures": "The lowest few forms of each molecule and the lowest path's saddles were relaxed in ωB97X-D3(BJ), in def2-TZVP with def2-SVP on C and H. So were that path's intermediates, and the reactants' complex and the deepest one where the potential binds them by over 34 kJ/mol, in one whole spin. That functional also gave the harmonic vibrations (by finite differences), the dipoles, the Mayer bond orders and the Hirshfeld charges, whose free atoms are spherical, spin-restricted Hartree–Fock ones.", "energies": "Single points on those structures in def2-TZVPD, with no counterpoise correction. ωB97M-V is the main method, and each molecule has the spin that is lowest in it. Open shells are unrestricted, and so is a singlet saddle, pair's complex or molecule with a partly filled d shell, where ωB97X-D3(BJ) finds that lower. Those states were tested for stability only in that functional, from which the others start. The d⁰ molecules of Cr, Ru and Os were tested too, unless a doubt says otherwise, but are taken as open shells only where all four functionals prefer that by 8 kJ/mol or more, since exact exchange favours it. Other singlet molecules are restricted and untested. r²SCAN has no exact exchange, and usually puts barriers too low. Spin–orbit coupling is left out, but for the levels of free O, OH and halogen atoms, which are from separate first-order PBE0 runs in our DFT code.", "thermal_terms": "Ideal gases at 1 bar, of rigid rotors with unscaled harmonic vibrations, each in one conformer. The entropy of modes under about 100 cm⁻¹ is damped by Grimme's formula. All the methods share these terms.", "rates": "Transition-state theory from the free reactants over each saddle, with Eckart's tunnelling. That is in series with their meeting, as hard spheres 5 Å across, and with the products' parting, by detailed balance with such a meeting (or for a single product, with its falling apart at kT/h). They're forward rates, in the limit of high pressure, with any complex in a steady state. An error of 10 kJ/mol changes one eightfold at 300 °C. The shared entropies' error can be tenfold too, and isn't in the spread."}, "known_errors": ["Against measurements on small molecules, ωB97M-V missed three of our five marks. Its reaction enthalpies are off by 7 kJ/mol on average (8%) in 27 cases with no transition metal, which passed, and by 20 (24%) in 14 with one, which missed. Its 16 rates of abstraction are off threefold on average, which passed. Its 12 other rates are off twentyfold, and their changes between like cases by 106%, which missed. The worst are its only two of transition metals: Ti(NMe2)4 with NH3 is ten million times too slow, for no known reason, and Fe(CO)4 with H2, which changes spin, 20,000 times too fast. Its 20 activation energies are off by 7 kJ/mol (42%), which missed. In that order CCSD(T), which lacks that Ti case, is off by 6%, 16%, elevenfold, eightfold and 21%. Four more cases have no calculated rate. Nearly all the rates are of silanes and germanes, and none is of Mo, W, Ru, Rh or Ir, nor of an exchange between centres, a silylation, an addition to an oxo or a transfer of O.", "In 47 random cases with a rate, most of them small, a separate search from other random starts gave one over ten times higher in 1 (2%), by 300,000 times, and over ten times lower in 2.", "DFT refines only the potential's lowest saddle for a stage, unless that fails. ", "No site's model was checked against a measurement on a surface. So a small difference between two sites may be chance."], "molecules": {"MoOCl4": {"spin": "singlet", "reacting_bonds": ["Mo–Cl 2.27 Å, order 1.09"], "charges_e": ["Mo +0.82"], "dipole_D": 0.01, "symmetry_number": 4}, "Si(OCH3)(OSiH3)3": {"spin": "singlet", "reacting_bonds": ["C–O 1.42 Å, order 0.87"], "charges_e": ["C -0.02"], "dipole_D": 1.13, "symmetry_number": 1}, "MoO(OSi(OSiH3)3)Cl3": {"spin": "singlet", "reacting_bonds": ["Mo–O 1.85 Å, order 1.04"], "charges_e": ["Mo +0.88"], "dipole_D": 3.25, "symmetry_number": 1}, "CH3Cl": {"spin": "singlet", "reacting_bonds": ["C–Cl 1.77 Å, order 0.97"], "charges_e": ["C -0.08"], "dipole_D": 1.95, "symmetry_number": 3}}, "reaction_enthalpy_at_298_K_kJ_mol": {"ωB97M-V": -65.7, "PW6B95-D3(BJ)": -66.1, "PBE0-D3(BJ)": -56.2, "r²SCAN-D4": -51.5, "range": "14.6 kJ/mol, 24% of their mean size", "signs": "agree"}, "of_which_zero_point_kJ_mol": -0.2, "reaction_entropy_at_298_K_J_mol_K": -51.5, "ωB97M-V_reaction_free_energy_at_1_bar_kJ_mol": {"100 °C": -47.3, "200 °C": -43.6, "300 °C": -40.1, "400 °C": -36.8}, "paths": [{"whole_spin": "singlet", "tries": 224, "path": "The lowest found. A lower one may exist.", "stages": [{"saddle_between": "the reactants' complex and the products' complex, by descents on the potential, whose saddle is like this one", "imaginary_mode_cm-1": "617i", "enthalpy_over_the_free_reactants_at_298_K_kJ_mol": {"ωB97M-V": 176.9, "PW6B95-D3(BJ)": 168.5, "PBE0-D3(BJ)": 184.7, "r²SCAN-D4": 169.7, "range": "16.2 kJ/mol, 9% of their mean size", "signs": "agree"}, "of_which_zero_point_kJ_mol": -2.4, "entropy_at_298_K_J_mol_K": -216.0, "parting": ["Mo–Cl 2.58 Å, order 0.61", "C–O 2.14 Å, order 0.22"], "forming": ["Mo–O 1.95 Å, order 0.63", "C–Cl 2.54 Å, order 0.40"], "charge_on_the_first_reactants_atoms_e": -0.13, "structure_Å": "Mo 0.00 0.00 0.00; Cl 1.49 1.66 -0.55; Cl 1.39 -0.17 2.17; Cl -1.36 -1.60 1.02; Cl 1.33 -1.63 -0.79; O -1.01 0.22 -1.28; C 0.53 2.19 2.62; H -0.05 2.98 2.14; H 0.15 1.76 3.55; H 1.61 2.21 2.47; O -0.82 1.26 1.24; Si -2.39 1.50 1.69; O -3.39 1.04 0.52; Si -4.32 -0.21 -0.02; H -3.63 -0.91 -1.12; H -5.58 0.39 -0.52; H -4.61 -1.13 1.10; O -2.51 3.10 1.92; Si -3.65 4.22 1.49; H -5.00 3.72 1.83; H -3.57 4.49 0.04; H -3.35 5.45 2.26; O -2.66 0.75 3.09; Si -2.48 -0.56 4.06; H -3.04 -0.18 5.38; H -1.04 -0.89 4.20; H -3.24 -1.71 3.52"}], "lowest_complexes_found": [{"what": "the products' complex", "enthalpy_over_the_free_reactants_at_298_K_kJ_mol": {"ωB97M-V": -89.9, "PW6B95-D3(BJ)": -91.5, "PBE0-D3(BJ)": -80.7, "r²SCAN-D4": -75.6, "range": "15.9 kJ/mol, 19% of their mean size", "signs": "agree"}, "entropy_at_298_K_J_mol_K": -205.7, "parting": ["Mo–Cl 2.98 Å, order 0.29", "C–O 3.26 Å, order 0.00"], "forming": ["Mo–O 1.83 Å, order 0.97", "C–Cl 1.78 Å, order 0.94"], "charge_on_the_first_reactants_atoms_e": 0.12}, {"what": "the reactants' complex", "enthalpy_over_the_free_reactants_at_298_K_kJ_mol": {"ωB97M-V": -64.0, "PW6B95-D3(BJ)": -68.6, "PBE0-D3(BJ)": -56.4, "r²SCAN-D4": -52.3, "range": "16.3 kJ/mol, 27% of their mean size", "signs": "agree"}, "entropy_at_298_K_J_mol_K": -212.7, "parting": ["Mo–Cl 2.28 Å, order 1.09", "C–O 1.45 Å, order 0.83"], "forming": ["Mo–O 2.48 Å, order 0.16", "C–Cl 3.21 Å, order 0.00"], "charge_on_the_first_reactants_atoms_e": 0.05}]}], "rates": {"°C": [100, 200, 300, 400], "log10_rate_constant_cm3_per_molecule_and_s": {"ωB97M-V": [-42.3, -36.9, -33.2, -30.6], "PW6B95-D3(BJ)": [-41.1, -35.9, -32.5, -30.0], "PBE0-D3(BJ)": [-43.4, -37.7, -33.9, -31.2], "r²SCAN-D4": [-41.3, -36.1, -32.6, -30.1], "range": [2.3, 1.8, 1.4, 1.2]}, "ωB97M-V_log10_chance_per_collision": [-32.6, -27.2, -23.6, -21.1], "ωB97M-V_limited_at_300_°C_by": "a saddle", "ωB97M-V_tunnelling_factor_at_the_highest_saddle": [1.3, 1.2, 1.1, 1.1]}, "doubts": ["Some of these results are doubtful; see the notes after them."], "notes_on_the_results": {"doubts": ["In the product the new group has bent back and binds the metal again (Mo–O 2.53 Å, order 0.15), which lowers its enthalpy and entropy. A surface may not allow that, unless it's by a neighbouring group of the site itself."]}, "run_times": ["search over shapes, conformers and spins, with the learned potential OrbMol-v2, 4 runs (5 to 22 atoms): 14 to 234 s each on 4 vCPUs (AMD EPYC).", "ωB97X-D3(BJ) relaxations and vibrations, and single points in four functionals, in PySCF (6 atoms): 326 s on 8 vCPUs (AMD EPYC).", "ωB97X-D3(BJ) relaxations and vibrations, and single points in four functionals, in PySCF (21 atoms): 1,387 s on 16 vCPUs (AMD EPYC).", "ωB97X-D3(BJ) relaxations and vibrations, and single points in four functionals, in PySCF (22 atoms): 4,207 s on 32 vCPUs (AMD EPYC).", "ωB97X-D3(BJ) relaxations and vibrations, and single points in four functionals, in PySCF (5 atoms): 38 s on 4 vCPUs (AMD EPYC).", "search for a reaction's path, with the learned potential OrbMol-v2, 2 runs (27 atoms): 1,278 to 1,495 s each on 16 vCPUs (AMD EPYC).", "ωB97X-D3(BJ) saddle search and vibrations, and single points in four functionals, in PySCF (27 atoms): 5,443 s on 32 vCPUs (AMD EPYC).", "ωB97X-D3(BJ) relaxation of a complex, its vibrations, and single points in four functionals, in PySCF, 2 runs (27 atoms): 8,272 to 8,607 s each on 32 vCPUs (AMD EPYC)."]}